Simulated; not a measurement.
{"material": "I-43m Li₃NbO₄(100) on Fm-3m CaSe(100)", "family": "junctions of semiconductors and insulators", "design": {"substrate": "CaSe", "film": "Li3NbO4", "fit": 1}, "method": "One abrupt interface between two stoichiometric slabs in vacuum, at 0 K, with the film strained to the substrate. Indices are on the axes of each space group's standard setting. Each crystal was relaxed beforehand in r²SCAN+rVV10 in VASP. The learned potential PET-MAD ranked its faces and endings, and with D3 chose the arrangement, and but for magnetic metals and some other magnets set the film's thinning and inner displacements and each slab's far face, which DFT holds as they are. r²SCAN+rVV10 in our DFT code (PAW, 480 eV, dipole correction) relaxed up to 6 Å on each side of the interface, and the same atoms of each slab alone, for up to three pairs of endings. The values are those of the pair with the highest work of separation less the cost of its two cuts, which is the potential's less what the bare slabs gain in DFT. Band edges are those of the unstrained bulk crystals in HSE06, plus any spin–orbit shift from r²SCAN in VASP, lined up by the atoms' potentials in each slab's middle, and followed to the interface along any field there.", "check_against_measurements": {"summary": "The valence offsets were compared with published measurements on 103 pairs, whatever face was measured, and the conduction offsets on 40, many of them derived from measured gaps. They were 0.91 and 0.93 eV off (root mean square). Half of the valence offsets were within 0.38 eV, but 19 missed by over 1 eV, and the worst by 3.9 eV. Sorted afterwards, those with a face that is said to be made neutral by a partly filled plane, or with a warning of a field, did no better than predicting no change, and those with a gap of over 6 eV were about 1.2 eV off. The work and the dipole are unchecked. About a fifth of the library was added after this comparison: most of its magnets, ordered alloys and semimetals, every crystal of over 24 atoms, and those with Pr, Nd or a noble gas.", "properties": {"valence offset": {"bar": "missed, with a mean error in a change of 0.92 eV, against a bar of 0.35 and 1.76 for predicting no change", "least_change_taken_as_resolved": "0.95 eV"}, "conduction offset": {"bar": "missed, with a mean error in a change of 0.70 eV, against a bar of 0.35 and 1.42 for predicting no change", "least_change_taken_as_resolved": "0.95 eV"}}}, "known_limit": "Our DFT code often warns that a k-mesh, which is shifted off Γ, lacks the crystal's symmetry. For 107 bulk crystals with that warning, the HSE06 gaps were within 0.1 eV of VASP's. Its effect on the slabs is untested.", "warnings": ["Only those faces of Li₃NbO₄ that have small cells were tried, so it may have one of lower energy.", "Nothing tests how far the two crystals would react in time, or whether this interface could be grown. Other faces, endings or oxygen contents can give very different values."], "substrate": {"formula": "CaSe", "space_group": "Fm-3m", "lattice_lengths_A": [5.92, 5.92, 5.92], "face": "(100)", "cells_in_the_ending": 1, "outer_planes_before_relaxing": "CaSe, CaSe at 3.0 Å", "on_the_relaxed_bare_face": "each element's outermost atom lies at a depth of 0.0 Å for Se and 0.1 Å for Ca", "hse06_gap_eV": 2.85, "r2scan_rvv10_gap_without_spin_orbit_coupling_eV": 2.46, "spin_orbit_coupling_included": true, "bare_ionisation_energy_eV": 5.03, "bare_electron_affinity_eV": 2.18}, "film": {"formula": "Li3NbO4", "space_group": "I-43m", "lattice_lengths_A": [8.359, 8.359, 8.359], "face": "(100)", "cells_in_the_ending": 1, "outer_planes_before_relaxing": "Li₆Nb₂O₈, Li₆Nb₂O₈ at 2.3 Å", "on_the_relaxed_bare_face": "each element's outermost atom lies at a depth of 0.0 Å for O, 0.1 Å for Li and 0.4 Å for Nb", "note": "The lattice lengths are the unstrained crystal's, and the bare levels the strained film's.", "hse06_gap_eV": 5.48, "r2scan_rvv10_gap_without_spin_orbit_coupling_eV": 4.44, "spin_orbit_coupling_included": true, "bare_ionisation_energy_eV": 7.31, "bare_electron_affinity_eV": 1.83}, "fit": "1 cell of Li₃NbO₄(100) on 4 of CaSe(100), with [001] along [011], in 70.1 Å² and 216 atoms; the film is strained by +0.2% and +0.2% in the plane and +0.1% along its normal", "values": {"valence_offset_eV": -2.97, "conduction_offset_eV": -0.33, "work_of_separation_J_per_m2": 0.52, "shortest_distance_across_A": 2.47, "interface_dipole_eV": -0.68, "alignment": "staggered (type II), with the lower conduction edge in Li₃NbO₄ and the higher valence edge in CaSe"}, "standard_errors": {}, "definitions": {"valence_offset_eV": "The film's valence edge less the substrate's.", "conduction_offset_eV": "The film's conduction edge less the substrate's.", "work_of_separation_J_per_m2": "The energy to part the interface into two relaxed slabs, with the film still strained.", "shortest_distance_across_A": "The shortest distance between an atom of the substrate and one of the film.", "interface_dipole_eV": "How far joining raises the film's levels against the substrate's, from where a common vacuum level puts them."}, "search": ["the learned potential PET-MAD, with D3's dispersion, relaxed 32 placings, and has a work of separation of 0.65 J/m² for this one", "CaSe ends, before relaxing and in one cell of its face, in CaSe, CaSe at 3.0 Å", "Li₃NbO₄ ends, before relaxing and in one cell of its face, in Li₆Nb₂O₈, Li₆Nb₂O₈ at 2.3 Å"], "other_endings": [], "bonding": "shortest distance across 2.47 Å (O–Ca, the film's atom first); contacts within 1.17 times their covalent radii and 0.7 Å of both atoms' shortest: O–Ca 4.3 per nm² at 2.47–2.56 Å", "structure": {"cell_A": [[8.373, 0.0, 0.0], [0.0, 8.373, 0.0], [0.0, 0.0, 53.76]], "symbols": "Ca Se Ca Se Ca Se Ca Se Ca Se Ca Se Ca Se Ca Se Ca Se Ca Se Ca Se Ca Se Ca Se Ca Se Ca Se Ca Se Ca Se Ca Se Ca Se Ca Se Ca Se Ca Se Ca Se Ca Se Ca Se Ca Se Ca Se Ca Se Li Li O O Li Li Li Li O O O O O O Nb Nb Nb Nb O O O O O O Li Li Li Li O O Li Li Li Li O O Li Li Li Li O O O O O O Nb Nb Nb Nb O O O O O O Li Li Li Li O O Li Li Li Li O O Li Li Li Li O O O O O O Nb Nb Nb Nb O O O O O O Li Li Li Li O O Li Li Li Li O O Li Li Li Li O O O O O O Nb Nb Nb Nb O O O O O O Li Li Li Li O O Li Li Li Li O O Li Li Li Li O O O O O O Nb Nb Nb Nb O O O O O O Li Li Li Li O O Li Li", "substrate_atoms": 56, "positions_from_the_learned_potential_A": [[0.0, 8.37, 7.14], [2.09, 2.09, 7.03], [2.09, 2.09, 10.0], [8.37, 8.37, 10.04], [0.0, 0.0, 12.97], [2.09, 2.09, 12.97], [2.09, 2.09, 15.93], [0.0, 0.0, 15.93], [0.0, 0.0, 18.89], [2.09, 2.09, 18.89], [2.1, 2.1, 21.87], [8.37, 0.0, 21.83], [0.0, 0.0, 24.75], [2.08, 2.09, 24.79], [0.0, 4.19, 7.14], [2.09, 6.28, 7.03], [2.09, 6.28, 10.0], [8.37, 4.19, 10.04], [0.0, 4.19, 12.97], [2.09, 6.28, 12.97], [2.09, 6.28, 15.93], [0.0, 4.19, 15.93], [0.0, 4.19, 18.89], [2.09, 6.28, 18.89], [2.09, 6.27, 21.87], [8.37, 4.19, 21.84], [0.01, 4.19, 24.84], [2.08, 6.29, 24.79], [4.19, 8.37, 7.14], [6.28, 2.09, 7.03], [6.28, 2.09, 10.0], [4.18, 8.37, 10.04], [4.19, 0.0, 12.97], [6.28, 2.09, 12.97], [6.28, 2.09, 15.93], [4.19, 0.0, 15.93], [4.19, 0.0, 18.89], [6.28, 2.09, 18.89], [6.27, 2.09, 21.87], [4.18, 8.37, 21.84], [4.19, 0.01, 24.84], [6.28, 2.09, 24.79], [4.19, 4.19, 7.14], [6.28, 6.28, 7.03], [6.28, 6.28, 10.0], [4.18, 4.19, 10.04], [4.19, 4.19, 12.97], [6.28, 6.28, 12.97], [6.28, 6.28, 15.93], [4.19, 4.19, 15.93], [4.19, 4.19, 18.89], [6.28, 6.28, 18.89], [6.28, 6.28, 21.87], [4.19, 4.19, 21.84], [4.19, 4.19, 24.81], [6.29, 6.29, 24.81], [4.23, 4.23, 46.61], [2.12, 2.12, 46.6], [6.45, 8.27, 46.71], [8.26, 6.46, 46.73], [8.35, 4.09, 46.64], [6.37, 2.26, 46.63], [2.27, 6.38, 46.63], [4.1, 8.35, 46.63], [8.36, 1.97, 46.67], [6.36, 4.38, 46.66], [4.37, 6.37, 46.66], [1.97, 8.36, 46.66], [2.13, 4.21, 46.49], [4.21, 2.14, 46.48], [6.25, 6.25, 46.39], [0.1, 0.1, 46.39], [4.36, 1.99, 44.64], [1.99, 4.37, 44.64], [0.04, 0.04, 44.54], [6.31, 6.31, 44.54], [4.21, 0.13, 44.48], [2.14, 6.23, 44.48], [0.12, 4.21, 44.48], [6.23, 2.14, 44.48], [4.18, 6.48, 44.46], [2.17, 8.25, 44.47], [6.48, 4.18, 44.46], [8.24, 2.17, 44.46], [4.13, 4.13, 44.42], [2.22, 2.22, 44.42], [6.33, 0.02, 44.3], [0.01, 6.34, 44.3], [0.0, 0.01, 42.53], [6.34, 6.34, 42.53], [2.22, 4.13, 42.5], [4.12, 2.23, 42.5], [4.18, 8.26, 42.45], [2.17, 6.47, 42.45], [6.47, 2.18, 42.45], [8.25, 4.18, 42.45], [4.2, 6.23, 42.42], [2.14, 0.13, 42.42], [0.13, 2.15, 42.42], [6.22, 4.21, 42.42], [6.32, 0.02, 42.32], [0.02, 6.34, 42.32], [1.99, 2.0, 42.28], [4.35, 4.36, 42.28], [0.16, 6.19, 40.46], [6.18, 0.17, 40.46], [4.2, 4.22, 40.42], [2.14, 2.14, 40.42], [0.02, 4.32, 40.31], [6.32, 2.04, 40.31], [4.31, 0.02, 40.31], [2.03, 6.34, 40.31], [8.37, 2.29, 40.29], [6.35, 4.07, 40.29], [2.28, 0.01, 40.29], [4.06, 6.35, 40.29], [8.3, 8.32, 40.23], [6.41, 6.41, 40.23], [2.16, 4.19, 40.16], [4.18, 2.17, 40.17], [4.18, 4.19, 38.39], [2.16, 2.16, 38.39], [6.4, 8.31, 38.33], [8.31, 6.42, 38.32], [8.37, 4.07, 38.27], [6.34, 2.29, 38.27], [2.28, 6.36, 38.27], [4.06, 8.37, 38.27], [0.01, 2.04, 38.25], [6.33, 4.32, 38.25], [4.31, 6.33, 38.25], [2.03, 0.03, 38.24], [2.13, 4.21, 38.14], [4.21, 2.15, 38.14], [6.18, 6.18, 38.1], [0.16, 0.17, 38.1], [4.35, 2.0, 36.28], [1.99, 4.36, 36.27], [0.01, 0.03, 36.23], [6.33, 6.33, 36.23], [4.21, 0.14, 36.13], [2.14, 6.22, 36.13], [0.13, 4.21, 36.13], [6.22, 2.15, 36.13], [4.18, 6.48, 36.11], [2.16, 8.26, 36.11], [6.47, 4.19, 36.11], [8.25, 2.16, 36.11], [4.11, 4.14, 36.05], [2.23, 2.22, 36.05], [6.34, 0.0, 35.98], [8.37, 6.36, 35.98], [8.37, 0.01, 34.21], [6.35, 6.35, 34.21], [2.21, 4.12, 34.14], [4.13, 2.24, 34.14], [4.19, 8.26, 34.08], [2.16, 6.48, 34.08], [6.47, 2.17, 34.08], [8.25, 4.19, 34.08], [4.2, 6.22, 34.07], [2.14, 0.13, 34.07], [0.13, 2.14, 34.06], [6.22, 4.21, 34.06], [6.32, 0.02, 33.96], [0.02, 6.34, 33.96], [1.99, 2.0, 33.92], [4.35, 4.36, 33.92], [0.17, 6.19, 32.1], [6.18, 0.18, 32.1], [4.19, 4.2, 32.05], [2.13, 2.14, 32.04], [0.02, 4.32, 31.96], [6.33, 2.03, 31.95], [4.31, 0.03, 31.96], [2.03, 6.34, 31.95], [0.01, 2.24, 31.94], [6.36, 4.04, 31.97], [2.24, 0.01, 31.94], [4.03, 6.37, 31.96], [8.31, 8.32, 31.84], [6.42, 6.43, 31.89], [2.13, 4.18, 31.87], [4.17, 2.15, 31.87], [4.17, 4.18, 30.17], [2.15, 2.16, 29.97], [6.4, 8.31, 29.94], [8.3, 6.4, 29.94], [8.36, 4.03, 30.04], [6.31, 2.27, 29.89], [2.26, 6.32, 29.89], [4.02, 8.37, 30.04], [0.0, 2.02, 29.86], [6.32, 4.29, 29.91], [4.29, 6.32, 29.91], [2.02, 0.01, 29.86], [2.07, 4.22, 29.78], [4.21, 2.08, 29.77], [6.16, 6.16, 29.79], [0.16, 0.16, 29.7], [4.28, 2.06, 27.91], [2.05, 4.29, 27.91], [0.02, 0.02, 27.8], [6.3, 6.31, 27.95], [4.21, 0.23, 27.34], [2.26, 6.16, 27.91], [0.22, 4.22, 27.34], [6.15, 2.26, 27.91], [4.21, 6.48, 27.74], [2.18, 8.23, 27.75], [6.49, 4.2, 27.75], [8.26, 2.18, 27.75], [3.99, 4.0, 27.25], [2.25, 2.26, 27.95], [6.31, 8.36, 27.73], [8.35, 6.32, 27.73]], "relaxed_positions_A": [[0.0, 8.37, 7.14], [2.09, 2.09, 7.03], [2.09, 2.09, 10.0], [8.37, 8.37, 10.04], [0.0, 0.0, 12.97], [2.09, 2.09, 12.97], [2.09, 2.09, 15.93], [0.0, 0.0, 15.93], [0.0, 0.0, 18.89], [2.09, 2.09, 18.89], [2.1, 2.1, 21.85], [8.37, 0.0, 21.83], [0.01, 0.01, 24.7], [2.09, 2.09, 24.8], [0.0, 4.19, 7.14], [2.09, 6.28, 7.03], [2.09, 6.28, 10.0], [8.37, 4.19, 10.04], [0.0, 4.19, 12.97], [2.09, 6.28, 12.97], [2.09, 6.28, 15.93], [0.0, 4.19, 15.93], [0.0, 4.19, 18.89], [2.09, 6.28, 18.89], [2.1, 6.28, 21.85], [8.37, 4.19, 21.85], [0.01, 4.19, 24.8], [2.08, 6.29, 24.82], [4.19, 8.37, 7.14], [6.28, 2.09, 7.03], [6.28, 2.09, 10.0], [4.18, 8.37, 10.04], [4.19, 0.0, 12.97], [6.28, 2.09, 12.97], [6.28, 2.09, 15.93], [4.19, 0.0, 15.93], [4.19, 0.0, 18.89], [6.28, 2.09, 18.89], [6.28, 2.1, 21.85], [4.19, 8.37, 21.85], [4.19, 0.01, 24.8], [6.29, 2.09, 24.81], [4.19, 4.19, 7.14], [6.28, 6.28, 7.03], [6.28, 6.28, 10.0], [4.18, 4.19, 10.04], [4.19, 4.19, 12.97], [6.28, 6.28, 12.97], [6.28, 6.28, 15.93], [4.19, 4.19, 15.93], [4.19, 4.19, 18.89], [6.28, 6.28, 18.89], [6.28, 6.28, 21.86], [4.19, 4.19, 21.85], [4.2, 4.2, 24.8], [6.3, 6.3, 24.84], [4.23, 4.23, 46.64], [2.11, 2.11, 46.64], [6.45, 8.26, 46.74], [8.26, 6.45, 46.76], [8.34, 4.08, 46.67], [6.37, 2.26, 46.66], [2.27, 6.37, 46.66], [4.1, 8.35, 46.66], [8.35, 1.97, 46.7], [6.36, 4.37, 46.7], [4.37, 6.36, 46.7], [1.97, 8.36, 46.69], [2.13, 4.21, 46.52], [4.21, 2.13, 46.51], [6.24, 6.24, 46.42], [0.1, 0.1, 46.42], [4.36, 1.98, 44.67], [1.98, 4.36, 44.68], [0.03, 0.03, 44.57], [6.31, 6.31, 44.57], [4.2, 0.12, 44.51], [2.14, 6.23, 44.52], [0.12, 4.21, 44.52], [6.22, 2.14, 44.51], [4.17, 6.47, 44.49], [2.17, 8.24, 44.5], [6.47, 4.17, 44.49], [8.24, 2.17, 44.5], [4.12, 4.13, 44.45], [2.22, 2.22, 44.45], [6.33, 0.01, 44.33], [0.01, 6.33, 44.33], [0.0, 0.01, 42.56], [6.34, 6.34, 42.56], [2.22, 4.12, 42.53], [4.12, 2.23, 42.53], [4.17, 8.25, 42.48], [2.16, 6.47, 42.48], [6.46, 2.17, 42.48], [8.25, 4.17, 42.48], [4.2, 6.22, 42.45], [2.14, 0.13, 42.45], [0.12, 2.14, 42.45], [6.21, 4.2, 42.45], [6.32, 0.02, 42.35], [0.02, 6.33, 42.35], [1.99, 1.99, 42.31], [4.35, 4.35, 42.31], [0.16, 6.18, 40.49], [6.17, 0.17, 40.49], [4.2, 4.21, 40.45], [2.14, 2.14, 40.45], [0.02, 4.32, 40.34], [6.32, 2.03, 40.34], [4.31, 0.01, 40.34], [2.03, 6.33, 40.34], [8.36, 2.28, 40.32], [6.35, 4.06, 40.32], [2.28, -0.0, 40.32], [4.06, 6.34, 40.32], [8.3, 8.32, 40.26], [6.41, 6.4, 40.26], [2.15, 4.18, 40.2], [4.18, 2.16, 40.2], [4.18, 4.19, 38.42], [2.16, 2.16, 38.42], [6.4, 8.3, 38.36], [8.31, 6.42, 38.35], [8.37, 4.06, 38.3], [6.34, 2.28, 38.3], [2.28, 6.35, 38.3], [4.06, 8.37, 38.3], [0.01, 2.03, 38.28], [6.33, 4.31, 38.28], [4.31, 6.32, 38.28], [2.03, 0.02, 38.28], [2.13, 4.2, 38.17], [4.2, 2.14, 38.17], [6.18, 6.18, 38.13], [0.16, 0.17, 38.13], [4.35, 1.99, 36.31], [1.99, 4.35, 36.31], [0.01, 0.02, 36.27], [6.33, 6.32, 36.27], [4.2, 0.13, 36.16], [2.13, 6.22, 36.16], [0.12, 4.2, 36.16], [6.21, 2.15, 36.16], [4.18, 6.47, 36.14], [2.16, 8.25, 36.14], [6.47, 4.19, 36.14], [8.24, 2.16, 36.14], [4.11, 4.13, 36.08], [2.23, 2.22, 36.08], [6.34, -0.0, 36.01], [8.37, 6.35, 36.02], [8.36, -0.0, 34.24], [6.35, 6.34, 34.24], [2.21, 4.12, 34.17], [4.12, 2.23, 34.17], [4.18, 8.25, 34.12], [2.15, 6.47, 34.12], [6.46, 2.17, 34.12], [8.25, 4.18, 34.12], [4.2, 6.22, 34.1], [2.14, 0.13, 34.1], [0.12, 2.14, 34.1], [6.21, 4.21, 34.09], [6.32, 0.02, 33.99], [0.02, 6.33, 33.99], [1.99, 1.99, 33.95], [4.35, 4.35, 33.95], [0.16, 6.19, 32.12], [6.19, 0.17, 32.12], [4.18, 4.19, 32.09], [2.13, 2.13, 32.08], [0.02, 4.32, 31.99], [6.33, 2.03, 31.98], [4.31, 0.02, 31.98], [2.02, 6.33, 31.98], [0.0, 2.23, 31.95], [6.36, 4.04, 31.97], [2.23, 0.01, 31.95], [4.03, 6.37, 31.97], [8.31, 8.32, 31.88], [6.41, 6.42, 31.93], [2.12, 4.18, 31.86], [4.17, 2.13, 31.86], [4.17, 4.18, 30.18], [2.15, 2.15, 29.96], [6.39, 8.3, 29.98], [8.3, 6.4, 29.98], [8.36, 4.03, 30.04], [6.3, 2.27, 29.89], [2.27, 6.3, 29.89], [4.02, 8.36, 30.03], [-0.0, 2.01, 29.89], [6.32, 4.3, 29.95], [4.29, 6.32, 29.95], [2.01, -0.0, 29.89], [2.08, 4.22, 29.79], [4.21, 2.08, 29.78], [6.16, 6.16, 29.8], [0.15, 0.15, 29.7], [4.28, 2.06, 27.91], [2.05, 4.29, 27.91], [0.01, 0.01, 27.82], [6.3, 6.31, 27.97], [4.21, 0.23, 27.35], [2.26, 6.16, 27.92], [0.23, 4.21, 27.35], [6.15, 2.26, 27.92], [4.21, 6.47, 27.67], [2.17, 8.23, 27.71], [6.48, 4.21, 27.68], [8.24, 2.17, 27.71], [3.99, 4.0, 27.25], [2.25, 2.26, 27.96], [6.31, 8.36, 27.64], [8.35, 6.31, 27.64]], "largest_force_eV_per_A": 0.026}, "run_times": ["structure search with the learned potential PET-MAD and D3 (216 atoms): 295 s on 16 vCPUs (Intel Xeon).", "r²SCAN+rVV10 potentials and edges of a bulk crystal in our DFT code, 2 runs (2 to 32 atoms): 9 s each on 16 vCPUs (AMD EPYC).", "HSE06 band edges of a bulk crystal in our DFT code (2 atoms): 5 s on 16 vCPUs (AMD EPYC).", "HSE06 band edges of a bulk crystal in our DFT code (32 atoms): 17 s on 60 vCPUs (AMD EPYC).", "r²SCAN+rVV10 relaxation of a slab in our DFT code, 3 runs (56 to 216 atoms): 57 to 438 s each on 16 vCPUs (Intel Xeon).", "r²SCAN+rVV10 single point of a slab in our DFT code, 3 runs (56 to 216 atoms): 97 to 414 s each on 16 vCPUs (AMD EPYC, Intel Xeon)."]}